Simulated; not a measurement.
{"subject": "Diffusion of H along the Σ11 (113)[1-10] symmetric tilt boundary of Mo (bcc)", "series": ["Solutes and the host's own atoms diffusing along the Σ11 (113)[1-10] symmetric tilt boundary of Mo (bcc), in which the moving element changes", "Diffusion of H along grain boundaries of Mo (bcc), in which the boundary changes", "Diffusion of H along the Σ11 (113)[1-10] symmetric tilt boundary of metals, in which the host changes"], "method": "Plane-wave PAW r²SCAN, at a cutoff of 510 eV, with no spin–orbit coupling, zero-point energy, tunnelling or entropy. The periodic cell has 168 sites and one defect, 10.0 Å from its images. Its size is fixed, as are the atoms at its second boundary, 13.6 Å away. The perfect crystal's cell has 128 sites, and meshes that are about as dense. A learned potential proposed the defect's forms and the hops between them, some of several atoms at once, within about 4.5 Å of the boundary. An optimiser of ours then relaxed on r²SCAN's forces the forms that might be lowest, and the forms and saddles of the lowest routes, aiming at 0.03 eV/Å, on 4 k-points and with a Gaussian smearing of 0.25 eV. Those runs had no spin. Hops in which atoms pass from site to site in a ring round the cell were left out. Each relaxed hop was traced from end to end, in steps that move no atom by more than about 0.7 Å, so a short one may have no points but its ends and its top. No frequencies were calculated. Each energy is a single point on 22 k-points, with a search for lower electronic states, extrapolated from a smearing of 0.15 eV. There the program solves a few k-points and interpolates to the rest, and the search's trials take a coarser mesh. The other methods are such single points on r²SCAN's deciding structures, on 22 k-points, scaled to their own volume of Mo: PBEsol (480 eV, lengths × 0.9932) and RPBE (480 eV, lengths × 1.008). Lengths, charges and moments are r²SCAN's. A route is a chain of hops that carries H on without end, at least partly along the named direction, and its migration barrier is its highest point over that defect's lowest form. Each activation energy counts from the lowest state in its own cell, so where the boundary binds the mover it can have a higher one than the crystal and still carry more. An activation energy adds the cost of forming that defect from the lowest state of H in the same cell, with the host's atoms taken from or given to the perfect crystal. H was made to travel only as an interstitial.", "known_errors": "In random cases without a gap, a second search, twice as hard and on another potential, changed the easiest direction's value by 0.03 eV on average (2% of the mean value), and by over 0.1 eV in 4 of 32, and the other direction's by 0.02 eV on average (1% of the mean value), and by over 0.1 eV in 3 of 32. In tests, mostly of metals' grain boundaries, a new search in a cell of about twice the area changed the easiest direction's value by 0.15 eV on average (8% of the mean value), and by over 0.1 eV in 7 of 12, and the other direction's by 0.13 eV on average (6% of the mean value), and by over 0.1 eV in 3 of 11. One ordered boundary or interface at 0 K isn't a real one, which is more disordered and has many routes.", "lab_check": "This sort missed its lab check, of activation energies in metals. Differences between guests in one metal were off by 0.41 eV, or 148% of their measured size. Differences between metals' self-diffusion were off by 0.50 eV, or 54% of their measured size. Most guests' measurements are of the triple product, which includes segregation, and were compared with the route's top over the guest in the perfect crystal. The median of three of our higher-energy boundaries stood for a polycrystal. Each was taken in its easiest direction, though a real polycrystal needs the harder ones too.", "clean_boundary": {"method": "r²SCAN", "crystal": "bcc", "sigma": 11, "disorientation_deg": 50.48, "energy_J_m2": 2.032, "excess_volume_A": 0.28, "work_of_separation_J_m2": 4.6, "roomiest_hole_radius_A": 2.22, "roomiest_hole_radius_in_the_bulk_A": 1.76, "repeat_in_coincidence_cells": 1, "found_by": "A search of 5,109 trials on interatomic potentials, ranked by the learned PET-MAD, varied the grains' slide, the boundary's number of atoms and its repeat, at the crystal's composition. r²SCAN relaxed the lowest candidates, and this is the lowest of those that ended soundly, or the simplest that ties with it."}, "in_the_perfect_crystal": [{"defect": "H on a site", "searched": {"PET-MAD": {"starts": 5, "forms": 1}, "r²SCAN": {"forms": 1}}, "forms": [{"form": "A", "H": {"neighbours_A": {"Mo": [1.88, 2.21, 2.23, 2.26, 2.28]}, "next_atom_beyond_those_A": 3.34, "Voronoi_volume_A3": 13.6, "from_the_nearest_Mo_site_A": 1.26, "Bader_charge_e": -0.41}, "over_the_lowest_form_eV": {"r²SCAN": 0.0}}], "lowest_form_over_the_lowest_state_of_H_here_eV": {"r²SCAN": 2.03, "PBEsol": 1.92, "RPBE": 1.8}}, {"defect": "H as an interstitial", "searched": {"PET-MAD": {"starts": 18, "forms": 1, "paths": 12}, "r²SCAN": {"forms": 1, "paths": 2, "further_tops_looked_at": 1}}, "forms": [{"form": "A", "H": {"neighbours_A": {"Mo": [1.83, 1.83, 1.83, 1.83]}, "next_atom_beyond_those_A": 2.85, "Voronoi_volume_A3": 8.8, "Bader_charge_e": -0.56}, "over_the_lowest_form_eV": {"r²SCAN": 0.0}}], "lowest_form_over_the_lowest_state_of_H_here_eV": {"r²SCAN": 0.0, "PBEsol": 0.0, "RPBE": 0.0}, "main_hops": [{"hop": 1, "between_forms": ["A", "A"], "atoms_that_move_A": [["H", 1.11]], "H_at_the_top": {"neighbours_A": {"Mo": [1.77, 1.77, 1.82]}, "next_atom_beyond_those_A": 2.28, "Voronoi_volume_A3": 8.8, "Bader_charge_e": -0.54}, "top_over_its_two_ends_eV": {"r²SCAN": [0.17, 0.17]}, "top_over_the_lowest_form_eV": {"r²SCAN": 0.17}}], "lowest_route_in_any_direction": {"hops_in_a_repeat": 3, "repeat_A": 2.74, "highest_hop": 1, "migration_barrier_eV": {"r²SCAN": 0.17, "PBEsol": 0.16, "RPBE": 0.16}}}], "at_the_boundary": [{"defect": "H on a site", "searched": {"PET-MAD": {"starts": 34, "forms": 19}, "r²SCAN": {"forms": 2}}, "forms": [{"form": "A", "H": {"height_A": 0.06, "neighbours_A": {"Mo": [1.94, 2.05, 2.05, 2.14, 2.34]}, "next_atom_beyond_those_A": 3.28, "Voronoi_volume_A3": 11.9, "from_the_nearest_Mo_site_A": 1.14, "Bader_charge_e": -0.48}, "over_the_lowest_form_eV": {"r²SCAN": 0.0}}], "lowest_form_over_the_lowest_state_of_H_here_eV": {"r²SCAN": 1.2, "PBEsol": 1.25, "RPBE": 1.13}}, {"defect": "H as an interstitial", "searched": {"PET-MAD": {"starts": 134, "forms": 100, "paths": 1228}, "r²SCAN": {"forms": 13, "paths": 12, "further_tops_looked_at": 17}}, "forms": [{"form": "A", "H": {"height_A": 0.14, "neighbours_A": {"Mo": [2.05, 2.19, 2.19, 2.22, 2.26, 2.34, 2.46]}, "next_atom_beyond_those_A": 3.46, "Voronoi_volume_A3": 10.2, "Bader_charge_e": -0.44}, "over_the_lowest_form_eV": {"r²SCAN": 0.0}}, {"form": "B", "H": {"height_A": 1.13, "neighbours_A": {"Mo": [1.96, 1.96, 1.97, 1.99]}, "next_atom_beyond_those_A": 2.76, "Voronoi_volume_A3": 11.4, "Bader_charge_e": -0.52}, "over_the_lowest_form_eV": {"r²SCAN": 0.09}}, {"form": "C", "H": {"height_A": 1.56, "neighbours_A": {"Mo": [2.03, 2.1, 2.12, 2.16, 2.26, 2.38]}, "next_atom_beyond_those_A": 3.09, "Voronoi_volume_A3": 10.5, "Bader_charge_e": -0.45}, "over_the_lowest_form_eV": {"r²SCAN": 0.13}}, {"form": "D", "H": {"height_A": 0.2, "neighbours_A": {"Mo": [1.91, 1.92, 1.92, 1.93]}, "next_atom_beyond_those_A": 3.01, "Voronoi_volume_A3": 10.8, "Bader_charge_e": -0.54}, "over_the_lowest_form_eV": {"r²SCAN": 0.14}}, {"form": "E", "H": {"height_A": 0.2, "neighbours_A": {"Mo": [1.91, 1.92, 1.92, 1.93]}, "next_atom_beyond_those_A": 3.01, "Voronoi_volume_A3": 10.8, "Bader_charge_e": -0.54}, "over_the_lowest_form_eV": {"r²SCAN": 0.14}}, {"form": "F", "H": {"height_A": 0.19, "neighbours_A": {"Mo": [1.91, 1.92, 1.92, 1.93]}, "next_atom_beyond_those_A": 3.05, "Voronoi_volume_A3": 10.8, "Bader_charge_e": -0.54}, "over_the_lowest_form_eV": {"r²SCAN": 0.17}}, {"form": "G", "H": {"height_A": 0.18, "neighbours_A": {"Mo": [1.94, 1.94, 2.04, 2.06, 2.08]}, "next_atom_beyond_those_A": 2.55, "Voronoi_volume_A3": 9.2, "Bader_charge_e": -0.5}, "over_the_lowest_form_eV": {"r²SCAN": 0.36}}, {"form": "H", "H": {"height_A": 0.68, "neighbours_A": {"Mo": [1.83, 1.85, 1.87, 1.89]}, "next_atom_beyond_those_A": 2.7, "Voronoi_volume_A3": 9.2, "Bader_charge_e": -0.54}, "over_the_lowest_form_eV": {"r²SCAN": 0.71}}, {"form": "I", "H": {"height_A": 0.21, "neighbours_A": {"Mo": [1.86, 1.86, 1.87, 1.9]}, "next_atom_beyond_those_A": 2.75, "Voronoi_volume_A3": 9.2, "Bader_charge_e": -0.52}, "over_the_lowest_form_eV": {"r²SCAN": 0.72}}], "lowest_form_over_the_lowest_state_of_H_here_eV": {"r²SCAN": 0.0, "PBEsol": 0.0, "RPBE": 0.0}, "main_hops": [{"hop": 1, "between_forms": ["D", "F"], "atoms_that_move_A": [["Mo", 0.55]], "Mo_at_the_top": {"height_A": 0.06, "neighbours_A": {"H": [1.92]}, "next_atom_beyond_those_A": 2.79, "Voronoi_volume_A3": 17.2, "Bader_charge_e": 0.31}, "top": "Its higher end, as no barrier was found between the two.", "top_over_its_two_ends_eV": {"r²SCAN": [0.03, 0.0]}, "top_over_the_lowest_form_eV": {"r²SCAN": 0.17}}, {"hop": 2, "between_forms": ["A", "E"], "atoms_that_move_A": [["H", 1.6]], "H_at_the_top": {"height_A": 0.24, "neighbours_A": {"Mo": [1.9, 1.91, 1.93]}, "next_atom_beyond_those_A": 2.4, "Voronoi_volume_A3": 10.9, "Bader_charge_e": -0.48}, "top_over_its_two_ends_eV": {"r²SCAN": [0.24, 0.1]}, "top_over_the_lowest_form_eV": {"r²SCAN": 0.24}}, {"hop": 3, "between_forms": ["B", "C"], "atoms_that_move_A": [["H", 1.52]], "H_at_the_top": {"height_A": 1.35, "neighbours_A": {"Mo": [1.92, 1.93, 1.94]}, "next_atom_beyond_those_A": 2.52, "Voronoi_volume_A3": 11.2, "Bader_charge_e": -0.48}, "top_over_its_two_ends_eV": {"r²SCAN": [0.15, 0.11]}, "top_over_the_lowest_form_eV": {"r²SCAN": 0.24}}, {"hop": 4, "between_forms": ["B", "D"], "atoms_that_move_A": [["H", 1.59]], "H_at_the_top": {"height_A": 0.32, "neighbours_A": {"Mo": [1.86, 1.87, 1.87]}, "next_atom_beyond_those_A": 2.52, "Voronoi_volume_A3": 11.2, "Bader_charge_e": -0.52}, "top_over_its_two_ends_eV": {"r²SCAN": [0.22, 0.17]}, "top_over_the_lowest_form_eV": {"r²SCAN": 0.31}}, {"hop": 5, "between_forms": ["G", "D"], "atoms_that_move_A": [["H", 1.94]], "H_at_the_top": {"height_A": 0.19, "neighbours_A": {"Mo": [1.75, 1.75, 1.77]}, "next_atom_beyond_those_A": 2.8, "Voronoi_volume_A3": 10.7, "Bader_charge_e": -0.55}, "top_over_its_two_ends_eV": {"r²SCAN": [0.35, 0.58]}, "top_over_the_lowest_form_eV": {"r²SCAN": 0.71}}, {"hop": 6, "between_forms": ["I", "G"], "atoms_that_move_A": [["H", 1.22]], "H_at_the_top": {"height_A": 0.21, "neighbours_A": {"Mo": [1.86, 1.86, 1.88, 2.12]}, "next_atom_beyond_those_A": 2.5, "Voronoi_volume_A3": 9.3, "Bader_charge_e": -0.49}, "top_over_its_two_ends_eV": {"r²SCAN": [0.02, 0.38]}, "top_over_the_lowest_form_eV": {"r²SCAN": 0.74}}, {"hop": 7, "between_forms": ["I", "H"], "atoms_that_move_A": [["H", 1.0]], "H_at_the_top": {"height_A": 0.28, "neighbours_A": {"Mo": [1.81, 1.82, 1.86]}, "next_atom_beyond_those_A": 2.27, "Voronoi_volume_A3": 9.3, "Bader_charge_e": -0.52}, "top_over_its_two_ends_eV": {"r²SCAN": [0.09, 0.09]}, "top_over_the_lowest_form_eV": {"r²SCAN": 0.8}}, {"hop": 8, "between_forms": ["C", "H"], "atoms_that_move_A": [["H", 3.33]], "H_at_the_top": {"height_A": 1.07, "neighbours_A": {"Mo": [1.75, 1.76, 1.76]}, "next_atom_beyond_those_A": 2.27, "Voronoi_volume_A3": 9.0, "Bader_charge_e": -0.54}, "top_over_its_two_ends_eV": {"r²SCAN": [1.04, 0.45]}, "top_over_the_lowest_form_eV": {"r²SCAN": 1.16}}], "lowest_route_along_[1-10]": {"hops_in_a_repeat": 11, "repeat_A": {"[1-10]": 4.46, "[33-2]": 0.0}, "highest_hop": 4, "migration_barrier_eV": {"r²SCAN": 0.31, "PBEsol": 0.4, "RPBE": 0.3}}, "lowest_route_along_[33-2]": {"hops_in_a_repeat": 6, "repeat_A": {"[1-10]": 2.23, "[33-2]": 7.39}, "highest_hop": 8, "migration_barrier_eV": {"r²SCAN": 1.16, "PBEsol": 1.26, "RPBE": 1.09}}}], "result": {"in the perfect crystal": {"carried_in_r²SCAN_by": "H as an interstitial", "activation_energy_eV": {"r²SCAN": 0.17, "PBEsol": 0.16, "RPBE": 0.16}}, "along [1-10]": {"carried_in_r²SCAN_by": "H as an interstitial", "activation_energy_eV": {"r²SCAN": 0.31, "PBEsol": 0.4, "RPBE": 0.3}}, "along [33-2]": {"carried_in_r²SCAN_by": "H as an interstitial", "activation_energy_eV": {"r²SCAN": 1.16, "PBEsol": 1.26, "RPBE": 1.09}}, "segregation_energy_eV_negative_if_bound": {"r²SCAN": -0.92, "PBEsol": -1.0, "RPBE": -0.86}, "easiest_top_over_the_lowest_state_in_the_perfect_crystal_eV": {"r²SCAN": -0.61, "PBEsol": -0.6, "RPBE": -0.57}, "easiest_direction_less_the_perfect_crystal_eV": {"r²SCAN": 0.14, "PBEsol": 0.24, "RPBE": 0.14}, "agreement": "The methods agree on the sign. In r²SCAN, PBEsol and RPBE the activation energy is higher along the boundary. They span 0.10 eV, or 42% of the largest.", "with_the_segregation_energy_counted": {"about": "That difference plus the segregation energy is the change in the activation energy of the flux of H, while it's dilute and in equilibrium with the perfect crystal. A strongly bound one soon fills its sites, and then gains less.", "easiest_direction_less_the_perfect_crystal_eV": {"r²SCAN": -0.78, "PBEsol": -0.76, "RPBE": -0.73}, "agreement": "The methods agree on the sign. In r²SCAN, PBEsol and RPBE that flux has a lower activation energy along the boundary. They span 0.05 eV, or 6% of the largest."}, "log10_rates": {"about": "The common logarithm of (kT/h) exp(−E/kT), per second, with that activation energy as E. The prefactor is assumed, and entropies and correlation are left out, so it may be off by a few powers of ten.", "at_100_C": {"easiest direction": {"r²SCAN": 8.7, "PBEsol": 7.5, "RPBE": 8.8, "spread": 1.3}, "perfect crystal": {"r²SCAN": 10.6, "PBEsol": 10.7, "RPBE": 10.7, "spread": 0.1}}, "at_400_C": {"easiest direction": {"r²SCAN": 10.8, "PBEsol": 10.2, "RPBE": 10.9, "spread": 0.7}, "perfect crystal": {"r²SCAN": 11.9, "PBEsol": 11.9, "RPBE": 11.9, "spread": 0.0}}}}, "structures": {"of": "H as an interstitial, at the boundary, relaxed in r²SCAN", "cell_A": [[6.6838, 7.3892, 0.0], [-6.6838, 7.3892, 0.0], [0.0, 0.0, 27.1508]], "boundary_at_z_A": 13.58, "symbols": "Mo Mo Mo Mo Mo Mo Mo Mo Mo Mo Mo Mo Mo Mo Mo Mo Mo Mo Mo Mo Mo Mo Mo Mo Mo Mo Mo Mo Mo Mo Mo Mo Mo Mo Mo Mo Mo Mo Mo Mo Mo Mo Mo Mo Mo Mo Mo Mo Mo Mo Mo Mo Mo Mo Mo Mo Mo Mo Mo Mo Mo Mo Mo Mo Mo Mo Mo Mo Mo Mo Mo Mo Mo Mo Mo Mo Mo Mo Mo Mo Mo Mo Mo Mo Mo Mo Mo Mo Mo Mo Mo Mo Mo Mo Mo Mo Mo Mo Mo Mo Mo Mo Mo Mo Mo Mo Mo Mo Mo Mo Mo Mo Mo Mo Mo Mo Mo Mo Mo Mo Mo Mo Mo Mo Mo Mo Mo Mo Mo Mo Mo Mo Mo Mo Mo Mo Mo Mo Mo Mo Mo Mo Mo Mo Mo Mo Mo Mo Mo Mo Mo Mo Mo Mo Mo Mo Mo Mo Mo Mo Mo Mo Mo Mo Mo Mo Mo Mo H", "lowest_form_A": [[-1.11, 7.18, 0.16], [-1.11, 4.39, 0.2], [3.34, 1.75, 0.41], [1.11, 6.43, 1.46], [1.11, 3.72, 1.67], [1.11, 1.04, 25.18], [1.11, 3.63, 25.9], [1.11, 6.36, 26.04], [-3.34, 14.56, 0.16], [-3.34, 11.78, 0.2], [1.11, 9.14, 0.41], [-1.11, 13.82, 1.46], [-1.11, 11.11, 1.67], [-1.11, 8.43, 25.18], [-1.11, 11.02, 25.9], [-1.11, 13.75, 26.04], [1.11, 14.56, 0.16], [1.11, 11.78, 0.2], [5.57, 9.14, 0.41], [3.34, 13.82, 1.46], [3.34, 11.11, 1.67], [3.34, 8.43, 25.18], [3.34, 11.02, 25.9], [3.34, 13.75, 26.04], [1.11, 1.13, 2.29], [-1.12, 5.72, 2.75], [3.34, 3.08, 3.09], [3.34, 0.41, 3.66], [1.11, 5.05, 4.15], [1.12, 2.41, 4.57], [-1.11, 7.1, 5.08], [-1.11, 4.41, 5.55], [3.34, 1.74, 6.0], [1.12, 6.44, 6.49], [1.12, 3.74, 6.98], [1.12, 1.06, 7.45], [-1.11, 5.75, 7.94], [3.34, 3.08, 8.39], [3.34, 0.41, 8.85], [1.12, 5.08, 9.36], [1.12, 2.45, 9.81], [-1.11, 7.08, 10.26], [-1.11, 4.41, 10.89], [3.34, 1.77, 11.19], [1.12, 6.35, 11.62], [1.12, 3.76, 12.31], [1.12, 1.02, 12.46], [3.36, 0.21, 13.74], [3.35, 2.99, 13.77], [-1.07, 5.64, 13.89], [1.12, 0.98, 15.04], [1.12, 3.7, 15.24], [1.12, 6.29, 15.88], [3.34, 1.69, 16.33], [-1.11, 4.34, 16.65], [-1.11, 7.01, 17.24], [1.12, 2.36, 17.72], [1.12, 5.0, 18.15], [3.34, 0.32, 18.66], [3.34, 3.0, 19.13], [-1.11, 5.66, 19.57], [1.12, 0.97, 20.06], [1.12, 3.66, 20.55], [1.12, 6.34, 21.02], [3.34, 1.66, 21.51], [-1.11, 4.32, 21.97], [-1.11, 6.99, 22.42], [1.12, 2.32, 22.94], [1.11, 4.95, 23.38], [3.34, 0.31, 23.83], [3.34, 2.98, 24.47], [-1.11, 5.63, 24.77], [-1.11, 8.52, 2.29], [-3.34, 13.11, 2.75], [1.11, 10.47, 3.09], [1.11, 7.8, 3.66], [-1.12, 12.44, 4.15], [-1.11, 9.8, 4.58], [-3.34, 14.48, 5.08], [-3.34, 11.8, 5.55], [1.11, 9.13, 6.0], [-1.11, 13.83, 6.49], [-1.11, 11.14, 6.97], [-1.11, 8.45, 7.45], [-3.34, 13.14, 7.94], [1.12, 10.47, 8.39], [1.12, 7.79, 8.86], [-1.11, 12.47, 9.36], [-1.11, 9.84, 9.8], [-3.34, 14.47, 10.26], [-3.34, 11.8, 10.88], [1.12, 9.17, 11.18], [-1.11, 13.74, 11.6], [-1.11, 11.16, 12.32], [-1.11, 8.43, 12.46], [1.12, 7.67, 13.75], [1.12, 10.41, 13.77], [-3.38, 13.03, 13.88], [-1.11, 8.38, 15.05], [-1.12, 11.1, 15.23], [-1.12, 13.67, 15.88], [1.12, 9.1, 16.33], [-3.34, 11.73, 16.66], [-3.34, 14.4, 17.24], [-1.11, 9.75, 17.72], [-1.11, 12.39, 18.15], [1.12, 7.71, 18.65], [1.12, 10.39, 19.13], [-3.34, 13.05, 19.57], [-1.11, 8.36, 20.06], [-1.11, 11.05, 20.55], [-1.11, 13.73, 21.03], [1.12, 9.04, 21.51], [-3.34, 11.71, 21.97], [-3.34, 14.38, 22.42], [-1.11, 9.71, 22.94], [-1.12, 12.34, 23.38], [1.11, 7.7, 23.83], [1.11, 10.37, 24.47], [-3.34, 13.02, 24.77], [3.34, 8.52, 2.29], [1.11, 13.11, 2.75], [5.57, 10.47, 3.09], [5.57, 7.8, 3.66], [3.34, 12.44, 4.15], [3.34, 9.8, 4.58], [1.11, 14.48, 5.08], [1.11, 11.8, 5.55], [5.57, 9.13, 6.0], [3.34, 13.83, 6.49], [3.34, 11.14, 6.97], [3.34, 8.45, 7.45], [1.12, 13.14, 7.94], [5.57, 10.47, 8.39], [5.57, 7.8, 8.85], [3.34, 12.47, 9.36], [3.34, 9.84, 9.8], [1.12, 14.48, 10.25], [1.12, 11.81, 10.89], [5.57, 9.16, 11.19], [3.34, 13.74, 11.6], [3.35, 11.16, 12.32], [3.34, 8.43, 12.46], [5.56, 7.6, 13.74], [5.57, 10.38, 13.77], [1.12, 13.05, 13.96], [3.35, 8.38, 15.05], [3.35, 11.09, 15.23], [3.35, 13.67, 15.88], [5.57, 9.08, 16.33], [1.12, 11.73, 16.66], [1.12, 14.4, 17.24], [3.35, 9.76, 17.72], [3.34, 12.39, 18.15], [5.57, 7.71, 18.66], [5.57, 10.39, 19.13], [1.12, 13.05, 19.58], [3.34, 8.36, 20.06], [3.34, 11.05, 20.55], [3.34, 13.73, 21.03], [5.57, 9.04, 21.52], [1.11, 11.71, 21.97], [1.12, 14.38, 22.43], [3.34, 9.71, 22.94], [3.34, 12.34, 23.38], [5.57, 7.7, 23.83], [5.57, 10.37, 24.47], [1.12, 13.02, 24.77], [1.12, 5.62, 13.72]], "top_of_the_easiest_route_A": [[-1.11, 7.18, 0.16], [-1.11, 4.39, 0.2], [3.34, 1.75, 0.41], [1.11, 6.43, 1.46], [1.11, 3.72, 1.67], [1.11, 1.04, 25.18], [1.11, 3.63, 25.9], [1.11, 6.36, 26.04], [-3.34, 14.56, 0.16], [-3.34, 11.78, 0.2], [1.11, 9.14, 0.41], [-1.11, 13.82, 1.46], [-1.11, 11.11, 1.67], [-1.11, 8.43, 25.18], [-1.11, 11.02, 25.9], [-1.11, 13.75, 26.04], [1.11, 14.56, 0.16], [1.11, 11.78, 0.2], [5.57, 9.14, 0.41], [3.34, 13.82, 1.46], [3.34, 11.11, 1.67], [3.34, 8.43, 25.18], [3.34, 11.02, 25.9], [3.34, 13.75, 26.04], [1.11, 1.13, 2.28], [-1.12, 5.72, 2.75], [3.34, 3.08, 3.09], [3.34, 0.41, 3.66], [1.11, 5.05, 4.15], [1.11, 2.41, 4.57], [-1.12, 7.1, 5.07], [-1.12, 4.41, 5.55], [3.34, 1.74, 6.0], [1.11, 6.44, 6.48], [1.11, 3.74, 6.97], [1.11, 1.06, 7.45], [-1.12, 5.75, 7.93], [3.34, 3.08, 8.39], [3.34, 0.41, 8.84], [1.11, 5.08, 9.36], [1.11, 2.45, 9.8], [-1.12, 7.08, 10.25], [-1.12, 4.41, 10.86], [3.34, 1.77, 11.19], [1.11, 6.35, 11.6], [1.12, 3.78, 12.32], [1.11, 1.04, 12.46], [3.34, 0.24, 13.73], [3.35, 3.01, 13.78], [-1.0, 5.77, 14.17], [1.13, 0.98, 15.04], [1.14, 3.68, 15.25], [1.14, 6.3, 15.87], [3.36, 1.7, 16.34], [-1.1, 4.34, 16.68], [-1.1, 7.01, 17.24], [1.13, 2.36, 17.73], [1.13, 5.0, 18.16], [3.36, 0.32, 18.66], [3.35, 3.0, 19.14], [-1.1, 5.66, 19.58], [1.12, 0.97, 20.07], [1.12, 3.66, 20.55], [1.12, 6.34, 21.03], [3.35, 1.66, 21.52], [-1.11, 4.32, 21.97], [-1.11, 6.99, 22.43], [1.12, 2.32, 22.94], [1.12, 4.95, 23.39], [3.34, 0.31, 23.83], [3.34, 2.98, 24.47], [-1.11, 5.63, 24.77], [-1.12, 8.52, 2.28], [-3.34, 13.11, 2.75], [1.11, 10.47, 3.09], [1.11, 7.8, 3.66], [-1.12, 12.44, 4.15], [-1.12, 9.8, 4.57], [-3.35, 14.48, 5.07], [-3.35, 11.8, 5.55], [1.11, 9.13, 6.0], [-1.12, 13.82, 6.48], [-1.12, 11.13, 6.97], [-1.12, 8.45, 7.44], [-3.35, 13.14, 7.93], [1.11, 10.47, 8.38], [1.1, 7.79, 8.84], [-1.12, 12.47, 9.36], [-1.12, 9.84, 9.8], [-3.35, 14.47, 10.25], [-3.34, 11.8, 10.89], [1.1, 9.15, 11.18], [-1.12, 13.74, 11.6], [-1.12, 11.16, 12.32], [-1.12, 8.4, 12.46], [1.14, 7.64, 13.73], [1.11, 10.41, 13.77], [-3.36, 13.04, 13.99], [-1.1, 8.4, 15.04], [-1.1, 11.1, 15.24], [-1.1, 13.67, 15.88], [1.13, 9.09, 16.33], [-3.32, 11.73, 16.67], [-3.33, 14.4, 17.24], [-1.1, 9.75, 17.73], [-1.1, 12.39, 18.16], [1.13, 7.71, 18.66], [1.13, 10.39, 19.13], [-3.33, 13.05, 19.58], [-1.1, 8.36, 20.07], [-1.1, 11.05, 20.55], [-1.11, 13.73, 21.03], [1.12, 9.04, 21.52], [-3.34, 11.71, 21.97], [-3.34, 14.38, 22.43], [-1.11, 9.71, 22.94], [-1.11, 12.34, 23.39], [1.12, 7.7, 23.83], [1.12, 10.37, 24.47], [-3.34, 13.02, 24.77], [3.34, 8.52, 2.28], [1.11, 13.11, 2.75], [5.57, 10.47, 3.09], [5.57, 7.8, 3.66], [3.34, 12.44, 4.15], [3.34, 9.8, 4.57], [1.11, 14.48, 5.07], [1.11, 11.8, 5.55], [5.56, 9.13, 6.0], [3.34, 13.83, 6.48], [3.34, 11.13, 6.97], [3.34, 8.45, 7.44], [1.11, 13.14, 7.93], [5.57, 10.47, 8.39], [5.56, 7.8, 8.84], [3.33, 12.46, 9.35], [3.33, 9.83, 9.8], [1.11, 14.47, 10.26], [1.09, 11.8, 10.87], [5.57, 9.15, 11.18], [3.31, 13.74, 11.59], [3.28, 11.11, 12.27], [3.35, 8.41, 12.45], [5.58, 7.6, 13.74], [5.61, 10.36, 13.79], [1.14, 13.04, 13.94], [3.37, 8.38, 15.04], [3.34, 11.1, 15.25], [3.35, 13.69, 15.88], [5.58, 9.09, 16.33], [1.13, 11.73, 16.66], [1.13, 14.4, 17.24], [3.36, 9.76, 17.72], [3.36, 12.39, 18.16], [5.58, 7.71, 18.66], [5.58, 10.39, 19.13], [1.12, 13.05, 19.58], [3.35, 8.36, 20.07], [3.35, 11.05, 20.55], [3.35, 13.73, 21.03], [5.58, 9.04, 21.52], [1.12, 11.71, 21.97], [1.12, 14.38, 22.43], [3.35, 9.71, 22.94], [3.34, 12.34, 23.39], [5.57, 7.7, 23.83], [5.57, 10.37, 24.47], [1.12, 13.02, 24.77], [-2.02, 4.5, 13.26]]}, "run_times": ["search for forms and paths on the learned potential PET-MAD, 15 runs (128 to 169 atoms): 3 to 332 s each on 8 vCPUs (AMD EPYC, Intel Xeon).", "search for forms and paths on the learned potential PET-MAD (169 atoms): 8,509 s on 16 vCPUs (AMD EPYC).", "r²SCAN relaxations of forms, paths and saddles in the DFT code, 33 runs (168 to 169 atoms): 25 to 3,342 s each on 16 vCPUs (AMD EPYC, AMD EPYC 9755, Intel Xeon, Intel Xeon 6975P-C, Intel Xeon Platinum 8488C).", "r²SCAN single point, with a search for lower electronic states, in the DFT code, 19 runs (168 to 169 atoms): 51 to 66 s each on one H100.", "PBEsol stresses of the perfect crystal, for its lattice, in the DFT code (1 atoms): 5 s on 16 vCPUs (AMD EPYC).", "PBEsol single point, with a search for lower electronic states, in the DFT code, 5 runs (168 to 169 atoms): 30 to 35 s each on one H100.", "RPBE stresses of the perfect crystal, for its lattice, in the DFT code (1 atoms): 4 s on 16 vCPUs (AMD EPYC).", "RPBE single point, with a search for lower electronic states, in the DFT code, 5 runs (168 to 169 atoms): 32 to 41 s each on one H100.", "r²SCAN relaxations of forms, paths and saddles in the DFT code, 5 runs (128 to 129 atoms): 92 to 559 s each on 8 vCPUs (AMD EPYC).", "r²SCAN single point, with a search for lower electronic states, in the DFT code, 2 runs (128 atoms): 387 to 476 s each on 16 vCPUs (AMD EPYC).", "PBEsol single point, with a search for lower electronic states, in the DFT code, 3 runs (128 to 129 atoms): 30 to 31 s each on one H200.", "RPBE single point, with a search for lower electronic states, in the DFT code, 3 runs (128 to 129 atoms): 20 to 23 s each on one H200.", "r²SCAN single point, with a search for lower electronic states, in the DFT code, 2 runs (129 atoms): 32 to 33 s each on one H200.", "PBEsol single point, with a search for lower electronic states, in the DFT code (128 atoms): 217 s on 16 vCPUs (AMD EPYC).", "RPBE single point, with a search for lower electronic states, in the DFT code (128 atoms): 160 s on 16 vCPUs (AMD EPYC)."]}